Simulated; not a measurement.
{"formula": "Sr3ScP3", "space_group": "Pnma", "property": "Bader charges", "method": {"name": "r²SCAN+rVV10, with Bader's analysis of the density", "program": "our DFT code", "known_error": "In our tests on over 100 crystals, our DFT code's and VASP's mean charges of an element differed by 0.01 e in the median, and by about 0.3 e at most, in perchlorates, where our DFT code's match a calculation with all the electrons."}, "notes": ["A Bader charge is not an oxidation state: in a salt it's usually smaller, and in an alloy it also counts how the atoms share the space.", "Our own script averages the atoms' charges, and gives any maximum of the density on a bond between two like atoms of a non-metal or metalloid to those atoms.", "The remaining notes are on the crystal's structure and ground state.", "The gap in r²SCAN+rVV10 is typically 20 to 30% too narrow, by our tests."], "structure": {"cell": {"a": 12.593, "b": 4.377, "c": 14.047}, "sites": [["Sr", "4c", 0.0743, 0.25, 0.0989], ["Sr", "4c", 0.2697, 0.25, 0.2921], ["Sr", "4c", 0.351, 0.25, 0], ["Sc", "4c", 0.049, 0.25, 0.7036], ["P", "4c", 0.0408, 0.25, 0.3552], ["P", "4c", 0.0969, 0.25, 0.8814], ["P", "4c", 0.2368, 0.25, 0.6314]], "relaxed_in": "r²SCAN+rVV10", "starting_structure": "a guess, made by putting other elements into another crystal's structure, and relaxing or resizing it with learned potentials"}, "values": {"mean_charges_e": {"Sr": 1.42, "Sc": 1.63, "P": -1.97}, "mean_basin_volumes_Å3": {"Sr": 20.3, "Sc": 12.4, "P": 40.1}}, "ground_state": {"method": "r²SCAN+rVV10", "program": "our DFT code", "energy_above_hull_meV_per_atom": 0, "magnetic_order": "none"}, "run_times": {"this_property": ["Our DFT code, r²SCAN+rVV10 single point with Bader charges (28 atoms, 48 k-points): 30 s on 16 vCPUs (AMD EPYC)."]}}